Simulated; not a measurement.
{"material": "Fm-3m TiC(100) on Fd-3m ZnGa₂O₄(100)", "family": "metals on semiconductors and insulators", "design": {"substrate": "ZnGa2O4", "film": "TiC", "fit": 1}, "method": "One abrupt interface between two stoichiometric slabs in vacuum, at 0 K, with the film strained to the substrate. Indices are on the axes of each space group's standard setting. Each crystal was relaxed beforehand in r²SCAN+rVV10 in VASP. The learned potential PET-MAD ranked its faces and endings, and with D3 chose the arrangement, and but for magnetic metals and some other magnets set the film's thinning and inner displacements and each slab's far face, which DFT holds as they are. r²SCAN+rVV10 in our DFT code (PAW, 480 eV, dipole correction) relaxed up to 6 Å on each side of the interface, and the same atoms of each slab alone, for up to three pairs of endings. The values are those of the pair with the highest work of separation less the cost of its two cuts, which is the potential's less what the bare slabs gain in DFT. Band edges are those of the unstrained bulk crystals in HSE06, plus any spin–orbit shift from r²SCAN in VASP, lined up by the atoms' potentials in each slab's middle, and followed to the interface along any field there.", "check_against_measurements": {"summary": "The barriers were compared with published measurements on 249 pairs, whatever face was measured and with a pair's two barriers related by its measured gap, and were 0.45 eV off for electrons and 0.53 for holes (root mean square), with the largest misses on wide gaps. Their differences between two substrates under one metal beat predicting none, though for electrons only narrowly without the gaps of over 5 eV, but those between two metals on one substrate didn't: they were 0.44 eV off against 0.38, though 70% of those measured at 0.2 eV or more had the right sign. The works were compared with those of 62 pairs, mostly from liquid drops on ceramics or glass and then raised by 28% (the median by which the solid metals' calculated surface energies exceed their liquids' measured surface tensions), and were 0.76 J/m² too high on average, most of all on nitrides, SiC and diamond, and their differences were worse than predicting none (1.04 against 0.54 J/m²). The dipole is unchecked. Where two metals' barriers were calculated to differ by 0.65 eV or more, the measured difference was typically a third of that, so a ranking of metals is the calculation's, and may not hold in real contacts. The 25 electron barriers that were calculated at 0.6 eV or less, with 1.5 eV or more for holes, were 0.5 eV too low on average. About a fifth of the library was added after this comparison: most of its magnets, ordered alloys and semimetals, every crystal of over 24 atoms, and those with Pr, Nd or a noble gas. Eleven electron barriers with those metals, seven of them Cr's, were then 0.77 eV off, or 0.43 without Cr on BN, which was 2.2 eV too low. Three more were stopped unfinished.", "properties": {"electron barrier": {"bar": "missed, with an error in a change of substrate of 0.63 eV, against a bar of 0.40 and 1.31 for predicting no change", "least_change_taken_as_resolved": "0.65 eV"}, "hole barrier": {"bar": "missed, with an error in a change of substrate of 0.80 eV, against a bar of 0.40 and 1.71 for predicting no change", "least_change_taken_as_resolved": "0.8 eV"}}, "failed": {"a barrier's change between two metals on one substrate": "an error of 0.44 eV, against a bar of 0.40 and 0.38 for predicting no change", "work of separation": "an error in a change of 1.04 J/m², against a bar of 0.45 and 0.54 for predicting no change"}}, "warnings": ["Nothing tests how far the two crystals would react in time, or whether this interface could be grown. Other faces, endings or oxygen contents can give very different values."], "caution": "Some of these results are doubtful; see the notes after them.", "substrate": {"formula": "ZnGa2O4", "space_group": "Fd-3m", "lattice_lengths_A": [8.322, 8.322, 8.322], "face": "(100)", "cells_in_the_ending": 1, "outer_planes_before_relaxing": "GaO₂, Zn at 1.1 Å, Ga₂O₄ at 2.2 Å (the cut goes through a plane of Ga₂O₄, and leaves it partly filled, with GaO₂)", "on_the_relaxed_bare_face": "each element's outermost atom lies at a depth of 0.0 Å for O, 0.4 Å for Ga and 1.0 Å for Zn", "hse06_gap_eV": 4.42, "r2scan_rvv10_gap_without_spin_orbit_coupling_eV": 3.2, "spin_orbit_coupling_included": true, "bare_ionisation_energy_eV": 9.75, "bare_electron_affinity_eV": 5.33}, "film": {"formula": "TiC", "space_group": "Fm-3m", "lattice_lengths_A": [4.326, 4.326, 4.326], "face": "(100)", "cells_in_the_ending": 1, "outer_planes_before_relaxing": "TiC, TiC at 2.2 Å", "on_the_relaxed_bare_face": "each element's outermost atom lies at a depth of 0.0 Å for C and 0.1 Å for Ti", "note": "The lattice lengths are the unstrained crystal's, and the bare levels the strained film's.", "bare_work_function_eV": 4.54}, "fit": "4 cells of TiC(100) on 1 of ZnGa₂O₄(100), with [01-1] along [011], in 34.6 Å² and 111 atoms; the film is strained by −3.8% and −3.8% in the plane and +1.9% along its normal", "values": {"electron_barrier_eV": 0.02, "hole_barrier_eV": 4.4, "work_of_separation_J_per_m2": 1.48, "shortest_distance_across_A": 2.02, "interface_dipole_eV": -0.8}, "standard_errors": {"electron_barrier_eV": 0.2, "hole_barrier_eV": 0.2, "interface_dipole_eV": 0.2}, "definitions": {"electron_barrier_eV": "The substrate's conduction edge less the Fermi level.", "hole_barrier_eV": "The Fermi level less the substrate's valence edge.", "work_of_separation_J_per_m2": "The energy to part the interface into two relaxed slabs, with the film still strained.", "shortest_distance_across_A": "The shortest distance between an atom of the substrate and one of the film.", "interface_dipole_eV": "How far joining raises the film's levels against the substrate's, from where a common vacuum level puts them.", "standard_errors": "Rough allowances for tied endings, a field in a slab, charge in r²SCAN's bands or a semimetal's gap on the k-mesh. They aren't statistical, and leave out the method's own error."}, "search": ["the learned potential PET-MAD, with D3's dispersion, relaxed 32 placings of 2 pairs of endings, and has a work of separation of 1.79 J/m² for this one", "ZnGa₂O₄ ends, before relaxing and in one cell of its face, in GaO₂, Zn at 1.1 Å, Ga₂O₄ at 2.2 Å (the cut goes through a plane of Ga₂O₄, and leaves it partly filled, with GaO₂)", "TiC ends, before relaxing and in one cell of its face, in TiC, TiC at 2.2 Å"], "other_endings": ["in the same DFT with ZnGa₂O₄ ending in another arrangement of the same planes, which ranks 0.19 J/m² behind: electron barrier 0.59 eV, hole barrier 3.83 eV, dipole −0.68 eV and work of separation 1.28 J/m², with a bare ionisation energy of 9.05 eV for ZnGa₂O₄ and C–Ga nearest across (its joined cell's furthest atom, of Zn, moved 0.53 Å)"], "bonding": "shortest distance across 2.02 Å (Ti–O, the film's atom first); contacts within 1.17 times their covalent radii and 0.7 Å of both atoms' shortest: Ti–O 5.8 per nm² at 2.02 Å, C–Ga 2.9 per nm² at 2.04 Å", "structure": {"cell_A": [[5.885, 0.0, 0.0], [0.0, 5.885, 0.0], [0.0, 0.0, 46.08]], "symbols": "O O Ga Zn O O Ga Ga O O Zn O O Ga Ga O O Zn O O Ga Ga O O Zn O O Ga Ga O O Zn O O Ga Ga O O Zn O O Ga Ga O O Zn O O Ga Ga O O Zn O O Ga Ga O O Zn Ga O O Ti C Ti C Ti C Ti C Ti C Ti C Ti C Ti C Ti C Ti C Ti C Ti C Ti C Ti C Ti C Ti C Ti C Ti C Ti C Ti C Ti C Ti C Ti C Ti C", "substrate_atoms": 63, "positions_from_the_learned_potential_A": [[4.22, 3.88, 7.02], [1.43, 2.68, 7.0], [5.84, 3.44, 7.36], [2.92, 3.0, 8.06], [5.83, 1.24, 9.16], [0.06, 4.54, 9.11], [4.43, 5.83, 9.31], [1.42, 0.06, 9.36], [2.9, 4.62, 9.37], [2.95, 1.31, 9.28], [0.01, 2.87, 10.29], [1.61, 0.03, 11.3], [4.27, 5.87, 11.27], [2.96, 1.48, 11.32], [2.93, 4.42, 11.34], [4.28, 2.95, 11.41], [1.61, 2.94, 11.42], [5.87, 0.0, 12.4], [2.94, 4.28, 13.32], [2.94, 1.61, 13.32], [1.47, 2.94, 13.41], [4.41, 2.94, 13.41], [-0.0, 1.61, 13.51], [-0.0, 4.28, 13.51], [2.94, -0.0, 14.45], [4.55, 2.94, 15.4], [1.34, 2.94, 15.4], [-0.0, 4.41, 15.49], [-0.0, 1.47, 15.49], [1.34, -0.0, 15.59], [4.55, -0.0, 15.59], [2.94, 2.94, 16.53], [-0.0, 1.34, 17.48], [-0.0, 4.55, 17.48], [4.41, -0.0, 17.57], [1.47, -0.0, 17.57], [2.94, 4.55, 17.67], [2.94, 1.34, 17.67], [0.0, 2.94, 18.61], [1.61, -0.0, 19.56], [4.28, -0.0, 19.56], [2.94, 1.47, 19.65], [2.94, 4.41, 19.65], [4.28, 2.94, 19.75], [1.61, 2.94, 19.75], [0.0, 5.88, 20.62], [2.94, 4.28, 21.68], [2.94, 1.61, 21.68], [1.48, 2.94, 21.71], [4.41, 2.94, 21.69], [0.03, 1.61, 21.78], [0.03, 4.28, 21.78], [2.99, 5.88, 22.82], [4.58, 2.94, 23.7], [1.24, 2.94, 23.79], [5.83, 4.45, 23.7], [5.83, 1.44, 23.7], [1.3, 0.0, 24.12], [4.65, 0.0, 23.84], [2.94, 2.94, 24.83], [2.05, 5.88, 25.9], [3.14, 4.43, 25.94], [3.14, 1.45, 25.94], [4.67, 2.94, 38.96], [3.2, 4.41, 39.08], [3.2, 4.41, 36.82], [4.67, 2.94, 36.85], [4.67, 2.94, 34.65], [3.2, 4.41, 34.66], [3.2, 4.41, 32.46], [4.67, 2.94, 32.45], [4.65, 2.94, 30.28], [3.2, 4.41, 30.26], [3.23, 4.38, 27.91], [4.7, 2.94, 28.04], [1.73, 2.94, 38.96], [0.26, 4.41, 39.08], [0.26, 4.41, 36.82], [1.73, 2.94, 36.85], [1.73, 2.94, 34.65], [0.26, 4.41, 34.66], [0.26, 4.41, 32.46], [1.73, 2.94, 32.46], [1.75, 2.94, 30.26], [0.26, 4.41, 30.26], [0.25, 4.4, 28.18], [1.71, 2.94, 28.1], [4.67, 5.88, 38.96], [3.2, 1.47, 39.08], [3.2, 1.47, 36.82], [4.67, 5.88, 36.85], [4.67, 5.88, 34.65], [3.2, 1.47, 34.66], [3.2, 1.47, 32.46], [4.67, 5.88, 32.46], [4.65, 5.88, 30.26], [3.2, 1.46, 30.26], [3.23, 1.5, 27.91], [4.68, 5.88, 28.1], [1.73, 5.88, 38.96], [0.26, 1.47, 39.08], [0.26, 1.47, 36.82], [1.73, 5.88, 36.85], [1.73, 5.88, 34.65], [0.26, 1.47, 34.66], [0.26, 1.47, 32.46], [1.73, 5.88, 32.45], [1.75, 5.88, 30.28], [0.26, 1.46, 30.26], [0.25, 1.48, 28.18], [1.69, 5.88, 27.92]], "relaxed_positions_A": [[4.22, 3.88, 7.02], [1.43, 2.68, 7.0], [5.84, 3.44, 7.36], [2.92, 3.0, 8.06], [5.83, 1.24, 9.16], [0.06, 4.54, 9.11], [4.43, 5.83, 9.31], [1.42, 0.06, 9.36], [2.9, 4.62, 9.37], [2.95, 1.31, 9.28], [0.01, 2.87, 10.29], [1.61, 0.03, 11.3], [4.27, 5.87, 11.27], [2.96, 1.48, 11.32], [2.93, 4.42, 11.34], [4.28, 2.95, 11.41], [1.61, 2.94, 11.42], [5.87, 0.0, 12.4], [2.94, 4.28, 13.32], [2.94, 1.61, 13.32], [1.47, 2.94, 13.41], [4.41, 2.94, 13.41], [0.0, 1.61, 13.51], [0.0, 4.28, 13.51], [2.94, 0.0, 14.45], [4.55, 2.94, 15.4], [1.34, 2.94, 15.4], [0.0, 4.41, 15.49], [0.0, 1.47, 15.49], [1.34, 0.0, 15.59], [4.55, 0.0, 15.59], [2.94, 2.94, 16.53], [0.0, 1.34, 17.48], [0.0, 4.55, 17.48], [4.41, 0.0, 17.57], [1.47, 0.0, 17.57], [2.94, 4.55, 17.67], [2.94, 1.34, 17.67], [0.0, 2.94, 18.61], [1.61, 0.0, 19.56], [4.28, 0.0, 19.56], [2.94, 1.47, 19.65], [2.94, 4.41, 19.65], [4.28, 2.94, 19.75], [1.61, 2.94, 19.75], [0.0, 5.88, 20.66], [2.93, 4.28, 21.66], [2.94, 1.6, 21.66], [1.48, 2.94, 21.73], [4.41, 2.94, 21.71], [0.03, 1.61, 21.78], [0.03, 4.27, 21.78], [2.96, 5.88, 22.85], [4.57, 2.94, 23.68], [1.24, 2.94, 23.77], [5.82, 4.45, 23.71], [5.82, 1.43, 23.71], [1.3, -0.0, 24.12], [4.64, 0.0, 23.79], [2.93, 2.94, 24.84], [2.12, 5.88, 25.89], [3.19, 4.43, 25.92], [3.19, 1.45, 25.92], [4.68, 2.94, 38.97], [3.21, 4.41, 39.09], [3.21, 4.41, 36.84], [4.68, 2.94, 36.86], [4.68, 2.94, 34.66], [3.21, 4.41, 34.67], [3.21, 4.41, 32.47], [4.68, 2.94, 32.45], [4.66, 2.94, 30.29], [3.2, 4.41, 30.25], [3.24, 4.39, 27.93], [4.7, 2.94, 28.04], [1.73, 2.94, 38.97], [0.26, 4.41, 39.09], [0.26, 4.41, 36.84], [1.73, 2.94, 36.86], [1.73, 2.94, 34.66], [0.26, 4.41, 34.67], [0.26, 4.41, 32.47], [1.73, 2.94, 32.47], [1.75, 2.94, 30.27], [0.27, 4.42, 30.26], [0.26, 4.4, 28.18], [1.71, 2.94, 28.07], [4.68, 5.88, 38.97], [3.21, 1.47, 39.09], [3.21, 1.47, 36.84], [4.68, 5.88, 36.86], [4.68, 5.88, 34.66], [3.21, 1.47, 34.67], [3.21, 1.47, 32.47], [4.68, 5.88, 32.47], [4.66, 5.88, 30.27], [3.2, 1.47, 30.25], [3.24, 1.5, 27.93], [4.7, 5.88, 28.08], [1.73, 5.88, 38.97], [0.26, 1.47, 39.09], [0.26, 1.47, 36.84], [1.73, 5.88, 36.86], [1.73, 5.88, 34.66], [0.26, 1.47, 34.67], [0.26, 1.47, 32.47], [1.73, 5.88, 32.45], [1.75, 5.88, 30.3], [0.27, 1.46, 30.26], [0.26, 1.48, 28.18], [1.7, 5.88, 27.89]], "largest_force_eV_per_A": 0.02}, "notes_on_the_results": {"known_limit": "Against measurements of liquid metals on crystals with a gap, this method's works of separation did worse than predicting no change. They are those of ideal, clean faces, and can be many times the measured ones, above all on diamond, SiC and nitrides. Our DFT code often warns that a k-mesh, which is shifted off Γ, lacks the crystal's symmetry. For 107 bulk crystals with that warning, the HSE06 gaps were within 0.1 eV of VASP's. Its effect on the slabs is untested. ", "warnings": ["ZnGa₂O₄'s bare levels, and so the dipole, are those of its partly filled plane, and may be far from a real surface's. So may the line-up, where the crystals hardly bond.", "The Fermi level has reached r²SCAN's own conduction band, whose carriers hold it back, so the barriers are less sure. The edges are read just behind the relaxed atoms."]}, "run_times": ["structure search with the learned potential PET-MAD and D3 (111 atoms): 255 s on 16 vCPUs (AMD EPYC).", "r²SCAN+rVV10 potentials and edges of a bulk crystal in our DFT code (14 atoms): 4 s on 16 vCPUs (AMD EPYC).", "HSE06 band edges of a bulk crystal in our DFT code (14 atoms): 18 s on 16 vCPUs (Intel Xeon).", "r²SCAN+rVV10 relaxation of a slab in our DFT code, 5 runs (48 to 111 atoms): 53 to 582 s each on 16 vCPUs (AMD EPYC, Intel Xeon).", "r²SCAN+rVV10 single point of a slab in our DFT code, 5 runs (48 to 111 atoms): 38 to 376 s each on 16 vCPUs (Intel Xeon)."]}